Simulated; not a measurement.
{"material": "P2₁/m Ir₄Si₅(001) on P-42₁m BaS₃(100)", "family": "metals on semiconductors and insulators", "design": {"substrate": "BaS3", "film": "Ir4Si5", "fit": 1}, "method": "One abrupt interface between two stoichiometric slabs in vacuum, at 0 K, with the film strained to the substrate. Indices are on the axes of each space group's standard setting. Each crystal was relaxed beforehand in r²SCAN+rVV10 in VASP. The learned potential PET-MAD ranked its faces and endings, and with D3 chose the arrangement, and but for magnetic metals and some other magnets set the film's thinning and inner displacements and each slab's far face, which DFT holds as they are. r²SCAN+rVV10 in our DFT code (PAW, 480 eV, dipole correction) relaxed up to 6 Å on each side of the interface, and the same atoms of each slab alone, for up to three pairs of endings. The values are those of the pair with the highest work of separation less the cost of its two cuts, which is the potential's less what the bare slabs gain in DFT. Band edges are those of the unstrained bulk crystals in HSE06, plus any spin–orbit shift from r²SCAN in VASP, lined up by the atoms' potentials in each slab's middle, and followed to the interface along any field there.", "check_against_measurements": {"summary": "The barriers were compared with published measurements on 249 pairs, whatever face was measured and with a pair's two barriers related by its measured gap, and were 0.45 eV off for electrons and 0.53 for holes (root mean square), with the largest misses on wide gaps. Their differences between two substrates under one metal beat predicting none, though for electrons only narrowly without the gaps of over 5 eV, but those between two metals on one substrate didn't: they were 0.44 eV off against 0.38, though 70% of those measured at 0.2 eV or more had the right sign. The works were compared with those of 62 pairs, mostly from liquid drops on ceramics or glass and then raised by 28% (the median by which the solid metals' calculated surface energies exceed their liquids' measured surface tensions), and were 0.76 J/m² too high on average, most of all on nitrides, SiC and diamond, and their differences were worse than predicting none (1.04 against 0.54 J/m²). The dipole is unchecked. Where two metals' barriers were calculated to differ by 0.65 eV or more, the measured difference was typically a third of that, so a ranking of metals is the calculation's, and may not hold in real contacts. The 25 electron barriers that were calculated at 0.6 eV or less, with 1.5 eV or more for holes, were 0.5 eV too low on average. About a fifth of the library was added after this comparison: most of its magnets, ordered alloys and semimetals, every crystal of over 24 atoms, and those with Pr, Nd or a noble gas. Eleven electron barriers with those metals, seven of them Cr's, were then 0.77 eV off, or 0.43 without Cr on BN, which was 2.2 eV too low. Three more were stopped unfinished.", "properties": {"electron barrier": {"bar": "missed, with an error in a change of substrate of 0.63 eV, against a bar of 0.40 and 1.31 for predicting no change", "least_change_taken_as_resolved": "0.65 eV"}, "hole barrier": {"bar": "missed, with an error in a change of substrate of 0.80 eV, against a bar of 0.40 and 1.71 for predicting no change", "least_change_taken_as_resolved": "0.8 eV"}}, "failed": {"a barrier's change between two metals on one substrate": "an error of 0.44 eV, against a bar of 0.40 and 0.38 for predicting no change", "work of separation": "an error in a change of 1.04 J/m², against a bar of 0.45 and 0.54 for predicting no change"}}, "known_limit": "Against measurements of liquid metals on crystals with a gap, this method's works of separation did worse than predicting no change. They are those of ideal, clean faces, and can be many times the measured ones, above all on diamond, SiC and nitrides.", "warnings": ["Nothing tests how far the two crystals would react in time, or whether this interface could be grown. Other faces, endings or oxygen contents can give very different values."], "caution": "Some of these results are doubtful; see the notes after them.", "substrate": {"formula": "BaS3", "space_group": "P-42_1m", "lattice_lengths_A": [6.869, 6.869, 4.164], "face": "(100)", "cells_in_the_ending": 1, "outer_planes_before_relaxing": "S, BaS at 1.2 Å, S at 2.5 Å", "on_the_relaxed_bare_face": "each element's outermost atom lies at a depth of 0.0 Å for S and 1.5 Å for Ba", "hse06_gap_eV": 2.45, "r2scan_rvv10_gap_without_spin_orbit_coupling_eV": 1.77, "spin_orbit_coupling_included": true, "bare_ionisation_energy_eV": 5.89, "bare_electron_affinity_eV": 3.44}, "film": {"formula": "Ir4Si5", "space_group": "P2_1/m", "lattice_lengths_A": [5.893, 3.611, 12.346], "face": "(001)", "cells_in_the_ending": 1, "outer_planes_before_relaxing": "Si, Ir at 0.3 Å, Ir at 1.5 Å, Si at 1.9 Å", "on_the_relaxed_bare_face": "each element's outermost atom lies at a depth of 0.0 Å for Si and 0.5 Å for Ir", "note": "The lattice lengths are the unstrained crystal's, and the bare levels the strained film's.", "bare_work_function_eV": 4.86}, "fit": "4 cells of Ir₄Si₅(001) on 3 of BaS₃(100), with [1-10] along [010], in 85.8 Å² and 144 atoms; the film is strained by +3.2% and −2.3% in the plane and +0.1% along its normal", "values": {"electron_barrier_eV": 0.8, "hole_barrier_eV": 1.66, "work_of_separation_J_per_m2": 1.53, "shortest_distance_across_A": 2.25, "interface_dipole_eV": 0.63}, "standard_errors": {"work_of_separation_J_per_m2": 0.04, "electron_barrier_eV": 0.1, "hole_barrier_eV": 0.1, "interface_dipole_eV": 0.23, "shortest_distance_across_A": 0.1}, "definitions": {"electron_barrier_eV": "The substrate's conduction edge less the Fermi level.", "hole_barrier_eV": "The Fermi level less the substrate's valence edge.", "work_of_separation_J_per_m2": "The energy to part the interface into two relaxed slabs, with the film still strained.", "shortest_distance_across_A": "The shortest distance between an atom of the substrate and one of the film.", "interface_dipole_eV": "How far joining raises the film's levels against the substrate's, from where a common vacuum level puts them.", "standard_errors": "Rough allowances for tied endings, a field in a slab, charge in r²SCAN's bands or a semimetal's gap on the k-mesh. They aren't statistical, and leave out the method's own error."}, "search": ["the learned potential PET-MAD, with D3's dispersion, relaxed 96 placings of 3 pairs of endings, and has a work of separation of 1.58 J/m² for this one", "BaS₃ ends, before relaxing and in one cell of its face, in S, BaS at 1.2 Å, S at 2.5 Å", "Ir₄Si₅ ends, before relaxing and in one cell of its face, in Si, Ir at 0.3 Å, Ir at 1.5 Å, Si at 1.9 Å"], "other_endings": ["in the same DFT with Ir₄Si₅ ending in Si, Si at 1.0 Å, Ir₂ at 1.6 Å, Si at 2.7 Å, which ranks 0.02 J/m² behind: electron barrier 1.00 eV, hole barrier 1.46 eV, dipole +0.16 eV and work of separation 1.45 J/m², with a bare work function of 4.59 eV for Ir₄Si₅ and Si–S nearest across (its joined cell's furthest atom, of S, moved 1.78 Å; less sure, for a rearranged joined cell and the start of a reaction or of mixing)", "in the same DFT with Ir₄Si₅ ending in Ir, Si at 0.3 Å, Si at 1.1 Å, Si at 2.1 Å, which ranks 0.43 J/m² behind: electron barrier 1.02 eV, hole barrier 1.43 eV, dipole +0.60 eV and work of separation 1.24 J/m², with a bare work function of 5.05 eV for Ir₄Si₅ and Si–S nearest across (its joined cell's furthest atom, of S, moved 1.45 Å; less sure, for a rearranged joined cell and the start of a reaction or of mixing)", "another pair of endings ties with the first, in this ranking or in the potential's alone, so its values could have come first"], "bonding": "shortest distance across 2.25 Å (Si–S, the film's atom first); contacts within 1.17 times their covalent radii and 0.7 Å of both atoms' shortest: Si–S 3.5 per nm² at 2.25–2.31 Å, Ir–S 7.0 per nm² at 2.37–2.62 Å, Si–Ba 2.3 per nm² at 3.21–3.38 Å", "structure": {"cell_A": [[0.0, 6.869, 0.0], [-12.491, 0.0, 0.0], [0.0, 0.0, 46.08]], "symbols": "S Ba S S S Ba S S S Ba S S S Ba S S S Ba S S S Ba S S S Ba S S S Ba S S S Ba S S S Ba S S S Ba S S S Ba S S S Ba S S S Ba S S S Ba S S S Ba S S S Ba S S S Ba S S Si Si Ir Ir Si Si Ir Ir Si Si Ir Ir Si Si Si Ir Ir Si Si Si Ir Ir Si Si Ir Ir Si Si Ir Ir Si Si Si Ir Ir Si Si Si Ir Ir Si Si Ir Ir Si Si Ir Ir Si Si Si Ir Ir Si Si Si Ir Ir Si Si Ir Ir Si Si Ir Ir Si Si Si Ir Ir Si", "substrate_atoms": 72, "positions_from_the_learned_potential_A": [[-6.19, 1.43, 6.89], [-8.35, 3.36, 8.36], [-5.07, 0.14, 8.02], [-6.19, 5.71, 9.28], [-6.34, 2.17, 10.43], [-8.36, 6.82, 11.59], [-7.47, 3.41, 11.66], [-6.34, 4.67, 12.85], [-6.15, 1.23, 13.82], [-8.33, 3.43, 15.05], [-5.03, 0.0, 15.05], [-6.15, 5.64, 16.28], [-6.34, 2.2, 17.26], [-8.33, 0.0, 18.49], [-7.46, 3.43, 18.49], [-6.34, 4.67, 19.72], [-6.15, 1.23, 20.69], [-8.34, 3.44, 21.85], [-5.0, 6.85, 21.88], [-6.1, 5.57, 23.1], [-6.43, 2.26, 24.11], [-8.28, 0.0, 25.02], [-7.58, 3.33, 25.47], [-6.33, 4.77, 26.49], [-2.03, 1.43, 6.89], [-4.18, 3.36, 8.36], [-0.91, 0.14, 8.02], [-2.03, 5.71, 9.28], [-2.18, 2.17, 10.43], [-4.19, 6.82, 11.59], [-3.31, 3.41, 11.66], [-2.18, 4.67, 12.85], [-1.99, 1.23, 13.82], [-4.16, 3.43, 15.05], [-0.86, 0.0, 15.05], [-1.99, 5.64, 16.28], [-2.18, 2.2, 17.26], [-4.16, 0.0, 18.49], [-3.3, 3.43, 18.49], [-2.18, 4.67, 19.72], [-1.99, 1.23, 20.69], [-4.12, 3.39, 21.89], [-0.83, 0.02, 21.93], [-1.88, 5.6, 23.19], [-2.11, 2.28, 24.23], [-4.04, 0.06, 25.06], [-3.4, 3.36, 25.5], [-1.76, 5.85, 27.27], [-10.36, 1.43, 6.89], [-0.02, 3.36, 8.36], [-9.24, 0.14, 8.02], [-10.35, 5.71, 9.28], [-10.5, 2.17, 10.43], [-0.03, 6.82, 11.59], [-11.64, 3.41, 11.66], [-10.5, 4.67, 12.85], [-10.31, 1.23, 13.82], [0.0, 3.43, 15.05], [-9.19, 0.0, 15.05], [-10.31, 5.64, 16.28], [-10.5, 2.2, 17.26], [0.0, 0.0, 18.49], [-11.63, 3.43, 18.49], [-10.5, 4.67, 19.72], [-10.31, 1.23, 20.69], [-12.49, 3.4, 21.89], [-9.21, 6.83, 21.9], [-10.35, 5.59, 23.13], [-10.54, 2.41, 24.36], [-12.35, 0.13, 25.25], [-11.62, 3.63, 25.69], [-9.76, 5.81, 27.52], [-2.84, 3.83, 39.19], [-12.29, 5.47, 38.35], [-0.71, 0.6, 37.68], [-0.98, 3.52, 37.73], [-1.88, 5.51, 36.63], [-1.86, 2.12, 35.88], [-0.96, 0.11, 34.94], [-0.66, 4.05, 34.95], [-2.89, 3.76, 34.04], [-12.21, 5.55, 33.31], [-0.59, 0.65, 32.2], [-0.92, 3.55, 32.18], [-1.79, 5.58, 31.59], [-1.96, 1.95, 30.66], [-0.63, 4.18, 29.76], [-1.29, 6.5, 29.49], [-1.31, 2.31, 28.48], [-2.8, 3.86, 27.6], [-12.21, 2.11, 39.19], [-9.17, 3.75, 38.35], [-10.08, 5.76, 37.68], [-10.34, 1.8, 37.73], [-11.25, 3.79, 36.63], [-11.23, 0.41, 35.88], [-10.33, 5.27, 34.94], [-10.03, 2.33, 34.95], [-12.26, 2.05, 34.04], [-9.08, 3.83, 33.31], [-9.94, 5.85, 32.14], [-10.3, 1.9, 32.15], [-11.21, 3.93, 31.55], [-11.32, 0.33, 30.57], [-9.91, 2.63, 29.81], [-10.86, 4.78, 29.38], [-10.77, 0.93, 28.38], [-11.64, 3.05, 27.86], [-9.09, 0.39, 39.19], [-6.04, 2.04, 38.35], [-6.96, 4.04, 37.68], [-7.22, 0.09, 37.73], [-8.12, 2.08, 36.63], [-8.11, 5.56, 35.88], [-7.21, 3.55, 34.94], [-6.91, 0.62, 34.95], [-9.13, 0.33, 34.04], [-5.96, 2.11, 33.31], [-6.84, 4.12, 32.22], [-7.12, 0.16, 32.17], [-8.06, 2.19, 31.61], [-8.09, 5.47, 30.58], [-6.69, 0.86, 29.87], [-7.54, 3.09, 29.54], [-7.45, 6.04, 28.34], [-8.44, 1.39, 28.13], [-5.96, 5.54, 39.19], [-2.92, 0.32, 38.35], [-3.84, 2.32, 37.68], [-4.1, 5.24, 37.73], [-5.0, 0.36, 36.63], [-4.98, 3.84, 35.88], [-4.09, 1.83, 34.94], [-3.79, 5.77, 34.95], [-6.01, 5.48, 34.04], [-2.84, 0.4, 33.31], [-3.72, 2.42, 32.24], [-4.02, 5.31, 32.19], [-4.88, 0.47, 31.61], [-5.03, 3.72, 30.61], [-3.62, 5.92, 29.81], [-4.33, 1.44, 29.56], [-4.91, 4.49, 28.41], [-5.23, 6.82, 28.03]], "relaxed_positions_A": [[-6.19, 1.43, 6.89], [-8.35, 3.36, 8.36], [-5.07, 0.14, 8.02], [-6.19, 5.71, 9.28], [-6.34, 2.17, 10.43], [-8.36, 6.82, 11.59], [-7.47, 3.41, 11.66], [-6.34, 4.67, 12.85], [-6.15, 1.23, 13.82], [-8.33, 3.43, 15.05], [-5.03, 0.0, 15.05], [-6.15, 5.64, 16.28], [-6.34, 2.2, 17.26], [-8.33, 0.0, 18.49], [-7.46, 3.43, 18.49], [-6.34, 4.67, 19.72], [-6.15, 1.23, 20.69], [-8.33, 3.43, 21.92], [-4.99, 6.85, 21.87], [-6.09, 5.6, 23.11], [-6.34, 2.22, 24.05], [-8.26, 0.05, 25.04], [-7.54, 3.34, 25.32], [-6.36, 4.71, 26.54], [-2.03, 1.43, 6.89], [-4.18, 3.36, 8.36], [-0.91, 0.14, 8.02], [-2.03, 5.71, 9.28], [-2.18, 2.17, 10.43], [-4.19, 6.82, 11.59], [-3.31, 3.41, 11.66], [-2.18, 4.67, 12.85], [-1.99, 1.23, 13.82], [-4.16, 3.43, 15.05], [-0.86, 0.0, 15.05], [-1.99, 5.64, 16.28], [-2.18, 2.2, 17.26], [-4.16, 0.0, 18.49], [-3.3, 3.43, 18.49], [-2.18, 4.67, 19.72], [-1.99, 1.23, 20.69], [-4.13, 3.4, 21.93], [-0.84, 0.0, 21.92], [-1.92, 5.62, 23.2], [-2.19, 2.26, 24.21], [-4.07, 0.05, 25.17], [-3.44, 3.37, 25.51], [-1.77, 6.01, 27.27], [-10.36, 1.43, 6.89], [-0.02, 3.36, 8.36], [-9.24, 0.14, 8.02], [-10.35, 5.71, 9.28], [-10.5, 2.17, 10.43], [-0.03, 6.82, 11.59], [-11.64, 3.41, 11.66], [-10.5, 4.67, 12.85], [-10.31, 1.23, 13.82], [0.0, 3.43, 15.05], [-9.19, 0.0, 15.05], [-10.31, 5.64, 16.28], [-10.5, 2.2, 17.26], [0.0, 0.0, 18.49], [-11.63, 3.43, 18.49], [-10.5, 4.67, 19.72], [-10.31, 1.23, 20.69], [-12.5, 3.39, 21.97], [-9.22, 6.83, 21.89], [-10.34, 5.6, 23.14], [-10.48, 2.37, 24.29], [-12.31, 0.15, 25.28], [-11.77, 3.4, 25.63], [-9.84, 5.75, 27.33], [-2.8, 3.91, 39.22], [-12.25, 5.55, 38.37], [-0.68, 0.68, 37.71], [-0.94, 3.6, 37.75], [-1.84, 5.59, 36.66], [-1.82, 2.2, 35.91], [-0.92, 0.19, 34.97], [-0.62, 4.13, 34.97], [-2.85, 3.84, 34.07], [-12.17, 5.63, 33.33], [-0.55, 0.73, 32.22], [-0.88, 3.64, 32.18], [-1.76, 5.67, 31.61], [-1.94, 1.99, 30.68], [-0.62, 4.25, 29.78], [-1.29, 6.61, 29.51], [-1.35, 2.4, 28.48], [-2.73, 4.01, 27.59], [-12.17, 2.19, 39.22], [-9.13, 3.83, 38.37], [-10.04, 5.83, 37.71], [-10.3, 1.88, 37.75], [-11.21, 3.87, 36.66], [-11.19, 0.49, 35.91], [-10.29, 5.35, 34.97], [-9.99, 2.41, 34.97], [-12.22, 2.13, 34.07], [-9.04, 3.91, 33.33], [-9.91, 5.95, 32.17], [-10.28, 2.02, 32.16], [-11.18, 4.05, 31.51], [-11.27, 0.4, 30.58], [-9.88, 2.67, 29.82], [-10.86, 4.75, 29.29], [-10.6, 0.94, 28.38], [-11.64, 2.97, 27.89], [-9.05, 0.47, 39.22], [-6.0, 2.12, 38.37], [-6.92, 4.12, 37.71], [-7.18, 0.17, 37.75], [-8.09, 2.16, 36.66], [-8.07, 5.64, 35.91], [-7.17, 3.63, 34.97], [-6.87, 0.7, 34.97], [-9.09, 0.41, 34.07], [-5.92, 2.19, 33.33], [-6.79, 4.21, 32.24], [-7.13, 0.26, 32.19], [-8.04, 2.3, 31.63], [-8.09, 5.54, 30.6], [-6.71, 0.94, 29.92], [-7.49, 3.19, 29.55], [-7.52, 6.19, 28.36], [-8.35, 1.56, 28.06], [-5.92, 5.62, 39.22], [-2.88, 0.4, 38.37], [-3.8, 2.4, 37.71], [-4.06, 5.32, 37.75], [-4.96, 0.44, 36.66], [-4.95, 3.92, 35.91], [-4.05, 1.91, 34.97], [-3.75, 5.85, 34.97], [-5.97, 5.56, 34.07], [-2.8, 0.48, 33.33], [-3.7, 2.49, 32.26], [-3.99, 5.38, 32.2], [-4.88, 0.54, 31.64], [-5.01, 3.79, 30.62], [-3.59, 5.98, 29.86], [-4.31, 1.49, 29.6], [-4.88, 4.55, 28.39], [-5.28, 6.86, 28.15]], "largest_force_eV_per_A": 0.072}, "notes_on_the_results": {"warnings": ["The joined cell has rearranged, moving an atom of S in BaS₃ by 1.6 Å, and another search could end elsewhere.", "The crystals have begun to react or mix, and the values include that. These atoms have lost at least half of their shortest bonds to their own crystal, and are bonded to the other: 3 S of BaS₃ (from S to Si) and 1 S of BaS₃ (from S to Ir).", "Alone, the slab of Ir₄Si₅ has rearranged, moving an atom of Si by 2.0 Å. Its bare levels are that slab's, and the work is measured against it."]}, "run_times": ["structure search with the learned potential PET-MAD and D3 (144 atoms): 472 s on 16 vCPUs (AMD EPYC).", "r²SCAN+rVV10 potentials and edges of a bulk crystal in our DFT code (8 atoms): 10 s on 16 vCPUs (Intel Xeon).", "HSE06 band edges of a bulk crystal in our DFT code (8 atoms): 15 s on 16 vCPUs (Intel Xeon).", "r²SCAN+rVV10 relaxation of a slab in our DFT code, 7 runs (72 to 144 atoms): 40 to 539 s each on 16 vCPUs (AMD EPYC, Intel Xeon).", "r²SCAN+rVV10 single point of a slab in our DFT code, 3 runs (144 atoms): 197 to 282 s each on 60 vCPUs (Intel Xeon).", "r²SCAN+rVV10 single point of a slab in our DFT code, 4 runs (72 atoms): 98 to 199 s each on 16 vCPUs (Intel Xeon)."]}